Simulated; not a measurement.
{"material": "I4₁/amd YPO₄(100) on Imma Ca₃GeO(110)", "family": "junctions of semiconductors and insulators", "design": {"substrate": "Ca3GeO", "film": "YPO4", "fit": 1}, "method": "One abrupt interface between two stoichiometric slabs in vacuum, at 0 K, with the film strained to the substrate. Indices are on the axes of each space group's standard setting. Each crystal was relaxed beforehand in r²SCAN+rVV10 in VASP. The learned potential PET-MAD ranked its faces and endings, and with D3 chose the arrangement, and but for magnetic metals and some other magnets set the film's thinning and inner displacements and each slab's far face, which DFT holds as they are. r²SCAN+rVV10 in our DFT code (PAW, 480 eV, dipole correction) relaxed up to 6 Å on each side of the interface, and the same atoms of each slab alone, for up to three pairs of endings. The values are those of the pair with the highest work of separation less the cost of its two cuts, which is the potential's less what the bare slabs gain in DFT. Band edges are those of the unstrained bulk crystals in HSE06, plus any spin–orbit shift from r²SCAN in VASP, lined up by the atoms' potentials in each slab's middle, and followed to the interface along any field there.", "check_against_measurements": {"summary": "The valence offsets were compared with published measurements on 103 pairs, whatever face was measured, and the conduction offsets on 40, many of them derived from measured gaps. They were 0.91 and 0.93 eV off (root mean square). Half of the valence offsets were within 0.38 eV, but 19 missed by over 1 eV, and the worst by 3.9 eV. Sorted afterwards, those with a face that is said to be made neutral by a partly filled plane, or with a warning of a field, did no better than predicting no change, and those with a gap of over 6 eV were about 1.2 eV off. The work and the dipole are unchecked. About a fifth of the library was added after this comparison: most of its magnets, ordered alloys and semimetals, every crystal of over 24 atoms, and those with Pr, Nd or a noble gas.", "properties": {"valence offset": {"bar": "missed, with a mean error in a change of 0.92 eV, against a bar of 0.35 and 1.76 for predicting no change", "least_change_taken_as_resolved": "0.95 eV"}, "conduction offset": {"bar": "missed, with a mean error in a change of 0.70 eV, against a bar of 0.35 and 1.42 for predicting no change", "least_change_taken_as_resolved": "0.95 eV"}}}, "known_limit": "Our DFT code often warns that a k-mesh, which is shifted off Γ, lacks the crystal's symmetry. For 107 bulk crystals with that warning, the HSE06 gaps were within 0.1 eV of VASP's. Its effect on the slabs is untested.", "warnings": ["Nothing tests how far the two crystals would react in time, or whether this interface could be grown. Other faces, endings or oxygen contents can give very different values."], "caution": "Some of these results are doubtful; see the notes after them.", "substrate": {"formula": "Ca3GeO", "space_group": "Imma", "lattice_lengths_A": [6.639, 9.387, 6.67], "face": "(110)", "cells_in_the_ending": 2, "outer_planes_before_relaxing": "O, Ca₆Ge₂ at 1.4 Å, O₂ at 2.7 Å", "on_the_relaxed_bare_face": "each element's outermost atom lies at a depth of 0.0 Å for O, 0.7 Å for Ca and 1.1 Å for Ge", "hse06_gap_eV": 0.61, "r2scan_rvv10_gap_without_spin_orbit_coupling_eV": 0.4, "spin_orbit_coupling_included": true, "bare_ionisation_energy_eV": 3.4, "bare_electron_affinity_eV": 2.79}, "film": {"formula": "YPO4", "space_group": "I4_1/amd", "lattice_lengths_A": [6.861, 6.861, 6.022], "face": "(100)", "cells_in_the_ending": 1, "outer_planes_before_relaxing": "O₂, Y₂P₂O₄ at 1.2 Å, O₂ at 2.4 Å", "on_the_relaxed_bare_face": "each element's outermost atom lies at a depth of 0.0 Å for O, 1.1 Å for P and 1.3 Å for Y", "note": "The lattice lengths are the unstrained crystal's, and the bare levels the strained film's.", "hse06_gap_eV": 7.87, "r2scan_rvv10_gap_without_spin_orbit_coupling_eV": 6.61, "spin_orbit_coupling_included": true, "bare_ionisation_energy_eV": 9.02, "bare_electron_affinity_eV": 1.15}, "fit": "2 cells of YPO₄(100) on 2 of Ca₃GeO(110), with [010] along [001], in 76.7 Å² and 234 atoms; the film is strained by −2.8% and −4.5% in the plane and +2.2% along its normal", "values": {"valence_offset_eV": -5.08, "conduction_offset_eV": 2.18, "work_of_separation_J_per_m2": 1.42, "shortest_distance_across_A": 2.14, "interface_dipole_eV": 0.54, "alignment": "straddling (type I), with the lower conduction edge in Ca₃GeO and the higher valence edge in Ca₃GeO"}, "standard_errors": {}, "definitions": {"valence_offset_eV": "The film's valence edge less the substrate's.", "conduction_offset_eV": "The film's conduction edge less the substrate's.", "work_of_separation_J_per_m2": "The energy to part the interface into two relaxed slabs, with the film still strained.", "shortest_distance_across_A": "The shortest distance between an atom of the substrate and one of the film.", "interface_dipole_eV": "How far joining raises the film's levels against the substrate's, from where a common vacuum level puts them."}, "search": ["the learned potential PET-MAD, with D3's dispersion, relaxed 32 placings of 2 pairs of endings, and has a work of separation of 1.56 J/m² for this one", "Ca₃GeO(110) is made neutral by a partly filled outer plane, and ends, before relaxing and in 2 cells of its face, in O, Ca₆Ge₂ at 1.4 Å, O₂ at 2.7 Å", "YPO₄ ends, before relaxing and in one cell of its face, in O₂, Y₂P₂O₄ at 1.2 Å, O₂ at 2.4 Å"], "other_endings": ["in the same DFT with Ca₃GeO ending in Ca₃Ge, O₂ at 1.4 Å, Ca₆Ge₂ at 2.7 Å, which ranks 0.49 J/m² behind: valence offset −5.80 eV, conduction offset +1.46 eV, dipole +0.58 eV and work of separation 0.85 J/m², with a bare ionisation energy of 2.65 eV for Ca₃GeO and O–Ca nearest across (its joined cell's furthest atom, of Ca, moved 0.62 Å)"], "bonding": "shortest distance across 2.14 Å (Y–O, the film's atom first); contacts within 1.17 times their covalent radii and 0.7 Å of both atoms' shortest: Y–O 1.3 per nm² at 2.14 Å, O–Ca 13.0 per nm² at 2.38–2.82 Å, Y–Ge 2.6 per nm² at 2.93–3.28 Å", "structure": {"cell_A": [[-3.347, 5.77, 0.0], [-9.945, -5.77, 0.0], [0.0, 0.0, 60.48]], "symbols": "O Ca Ca Ca Ge Ca Ge Ca Ca O O Ca Ca Ca Ge Ca Ge Ca Ca O O Ca Ca Ca Ge Ca Ge Ca Ca O O Ca Ca Ca Ge Ca Ge Ca Ca O O Ca Ca Ca Ge Ca Ge Ca Ca O O Ca Ca Ca Ge Ca Ge Ca Ca O O Ca Ca Ca Ge Ca Ge Ca Ca O O Ca Ca Ca Ge Ca Ge Ca Ca O O Ca Ca Ca Ge Ca Ge Ca Ca O O O Y Y P P O O O O O O O O Y Y P P O O O O O O O O Y Y P P O O O O O O O O Y Y P P O O O O O O O O Y Y P P O O O O O O O O Y Y P P O O O O O O O O Y Y P P O O O O O O O O Y Y P P O O O O O O O O Y Y P P O O O O O O O O Y Y P P O O O O O O O O Y Y P P O O O O O O O O Y Y P P O O O O O O", "substrate_atoms": 90, "positions_from_the_learned_potential_A": [[-3.31, 5.61, 7.92], [-1.78, 0.26, 8.83], [-8.48, 0.92, 8.94], [-8.61, -4.56, 8.86], [-6.91, 3.68, 9.07], [-5.13, 1.26, 9.03], [-9.69, -1.8, 9.1], [-2.65, 3.78, 8.66], [-6.56, -1.84, 9.21], [-6.66, -3.85, 10.26], [-3.29, 1.86, 10.12], [-3.53, -0.04, 11.58], [-10.18, -0.08, 11.53], [-8.19, 2.64, 11.7], [-3.36, 5.76, 11.69], [-11.45, -3.15, 11.54], [-6.63, 0.03, 11.64], [-4.83, 3.11, 11.64], [-8.21, -2.82, 11.75], [-3.32, -1.91, 13.01], [-9.97, -1.92, 13.01], [-5.12, -1.04, 14.21], [-11.77, -1.04, 14.21], [-1.8, -0.71, 14.33], [-6.63, -3.84, 14.33], [-8.44, -0.71, 14.33], [-3.33, 1.93, 14.33], [-6.51, 2.01, 14.45], [-9.8, -3.76, 14.45], [-9.94, -5.77, 15.69], [-6.64, 0.0, 15.69], [-6.78, -2.01, 16.92], [-3.48, 3.76, 16.92], [-11.49, 0.72, 17.04], [-6.65, 3.84, 17.04], [-4.84, 0.72, 17.04], [-9.95, -1.93, 17.04], [-8.16, 1.05, 17.16], [-1.52, 1.05, 17.16], [-6.63, -3.84, 18.4], [-3.33, 1.92, 18.4], [-8.44, -2.97, 19.63], [-5.14, 2.8, 19.63], [-5.11, -2.64, 19.75], [-9.95, -5.76, 19.75], [-11.76, -2.64, 19.75], [-6.65, 0.01, 19.75], [-9.82, 0.09, 19.87], [-3.18, 0.09, 19.87], [-3.31, -1.92, 21.11], [-9.96, -1.92, 21.11], [-10.1, -3.93, 22.34], [-6.8, 1.84, 22.34], [-4.86, 4.56, 22.46], [-9.97, 1.92, 22.46], [-8.16, -1.21, 22.46], [-3.32, 1.92, 22.46], [-11.48, -0.88, 22.58], [-4.83, -0.88, 22.58], [-9.94, -5.77, 23.82], [-6.64, 0.0, 23.82], [-1.81, 0.88, 25.05], [-8.46, 0.88, 25.05], [-8.43, -4.56, 25.17], [-3.32, -1.91, 25.17], [-5.13, 1.21, 25.17], [-9.96, -1.91, 25.17], [-3.19, 3.93, 25.29], [-6.49, -1.84, 25.29], [-6.65, -3.85, 26.46], [-3.33, 1.92, 26.52], [-3.54, -0.09, 27.8], [-10.24, -0.06, 27.71], [-8.17, 2.67, 27.97], [-13.28, -0.0, 27.88], [-1.56, 2.63, 27.96], [-6.58, 0.04, 27.74], [-4.87, 2.89, 28.05], [-8.17, -2.8, 27.89], [-6.62, 3.86, 29.33], [-9.96, -1.94, 29.23], [-5.15, -1.14, 30.93], [-11.54, -1.07, 30.69], [-1.81, -0.71, 30.38], [-9.88, 1.98, 30.27], [-8.35, -0.54, 30.05], [-3.15, 2.02, 30.55], [-6.41, 1.84, 31.06], [-9.55, -3.68, 30.75], [-7.08, -0.29, 31.62], [-7.45, -0.55, 52.56], [-9.61, 2.04, 52.56], [-6.23, 4.01, 51.26], [-5.87, 0.36, 51.26], [-3.32, 1.84, 51.42], [-8.77, 2.53, 51.42], [-3.58, 0.32, 51.44], [-5.16, -1.72, 51.44], [-4.76, 2.36, 51.42], [-7.33, 2.01, 51.43], [-9.49, 2.12, 50.1], [-7.58, -0.64, 50.1], [-6.7, 3.74, 49.04], [-5.4, 0.63, 49.05], [-7.1, -0.35, 47.83], [-5.0, 4.72, 47.83], [-7.48, 3.28, 47.82], [-4.61, 1.09, 47.82], [-7.69, 1.78, 47.82], [-4.4, 2.6, 47.82], [-5.54, -1.92, 47.81], [-3.2, 0.52, 47.81], [-5.39, 0.64, 46.59], [-6.7, 3.73, 46.59], [-7.51, -0.59, 45.54], [-9.55, 2.08, 45.54], [-6.27, 3.98, 44.31], [-5.82, 0.39, 44.31], [-3.32, 1.84, 44.31], [-8.77, 2.53, 44.32], [-3.54, 0.33, 44.32], [-5.2, -1.73, 44.32], [-4.74, 2.4, 44.31], [-7.35, 1.97, 44.31], [-9.55, 2.08, 43.09], [-7.51, -0.6, 43.09], [-6.7, 3.74, 42.04], [-5.39, 0.64, 42.04], [-7.08, -0.34, 40.81], [-5.01, 4.72, 40.81], [-7.48, 3.28, 40.81], [-4.61, 1.09, 40.81], [-7.7, 1.77, 40.81], [-4.39, 2.6, 40.81], [-5.55, -1.93, 40.81], [-3.19, 0.53, 40.81], [-5.39, 0.64, 39.58], [-6.7, 3.73, 39.58], [-7.51, -0.59, 38.53], [-9.55, 2.08, 38.53], [-6.29, 3.97, 37.4], [-5.82, 0.39, 37.38], [-3.3, 1.85, 37.29], [-8.78, 2.52, 37.28], [-3.52, 0.34, 37.27], [-5.21, -1.73, 37.29], [-4.72, 2.41, 37.27], [-7.36, 1.97, 37.29], [-9.54, 2.09, 36.02], [-7.52, -0.6, 36.07], [-6.82, 3.67, 34.99], [-5.42, 0.58, 35.14], [-7.04, -0.34, 33.79], [-5.01, 4.66, 34.07], [-7.47, 3.29, 33.68], [-4.54, 1.07, 34.0], [-7.65, 1.79, 33.49], [-4.37, 2.58, 34.03], [-5.54, -1.96, 33.49], [-3.13, 0.52, 34.08], [-5.19, 0.64, 32.72], [-6.59, 3.82, 32.49], [-2.48, 2.33, 52.56], [-4.64, 4.92, 52.56], [-11.2, 1.12, 51.26], [-10.84, -2.52, 51.26], [-8.29, -1.05, 51.42], [-3.8, 5.41, 51.42], [-8.56, -2.56, 51.44], [-10.13, -4.61, 51.44], [-9.74, -0.52, 51.42], [-12.3, -0.88, 51.43], [-4.51, 5.01, 50.1], [-2.6, 2.24, 50.1], [-11.67, 0.86, 49.04], [-10.37, -2.26, 49.05], [-2.12, 2.53, 47.83], [-9.97, 1.84, 47.83], [-12.45, 0.4, 47.82], [-9.59, -1.8, 47.82], [-2.72, 4.66, 47.82], [-9.37, -0.29, 47.82], [-0.57, 0.96, 47.81], [-8.17, -2.36, 47.81], [-10.37, -2.24, 46.59], [-11.67, 0.84, 46.59], [-2.54, 2.29, 45.54], [-4.58, 4.96, 45.54], [-11.24, 1.1, 44.31], [-10.79, -2.5, 44.31], [-8.29, -1.05, 44.31], [-3.8, 5.42, 44.32], [-8.51, -2.55, 44.32], [-10.17, -4.62, 44.32], [-9.71, -0.49, 44.31], [-12.32, -0.91, 44.31], [-4.58, 4.97, 43.09], [-2.54, 2.29, 43.09], [-11.67, 0.85, 42.04], [-10.36, -2.25, 42.04], [-2.11, 2.54, 40.81], [-9.98, 1.83, 40.81], [-12.45, 0.4, 40.81], [-9.58, -1.79, 40.81], [-2.73, 4.66, 40.81], [-9.36, -0.29, 40.81], [-0.58, 0.95, 40.81], [-8.16, -2.36, 40.81], [-10.37, -2.24, 39.58], [-11.67, 0.84, 39.58], [-2.54, 2.29, 38.53], [-4.58, 4.96, 38.53], [-11.22, 1.11, 37.29], [-10.78, -2.49, 37.35], [-8.29, -1.04, 37.3], [-3.78, 5.43, 37.34], [-8.51, -2.55, 37.29], [-10.16, -4.61, 37.27], [-9.71, -0.49, 37.28], [-12.31, -0.9, 37.27], [-4.59, 4.95, 36.13], [-2.5, 2.32, 36.08], [-11.64, 0.88, 34.86], [-10.34, -2.28, 34.91], [-2.11, 2.51, 33.76], [-10.0, 1.79, 33.36], [-12.49, 0.34, 33.73], [-9.56, -1.8, 33.71], [-2.77, 4.6, 33.79], [-9.35, -0.29, 33.71], [-0.62, 0.89, 33.68], [-8.15, -2.38, 33.64], [-10.34, -2.21, 32.43], [-11.83, 0.67, 32.38]], "relaxed_positions_A": [[-3.31, 5.61, 7.92], [-1.78, 0.26, 8.83], [-8.48, 0.92, 8.94], [-8.61, -4.56, 8.86], [-6.91, 3.68, 9.07], [-5.13, 1.26, 9.03], [-9.69, -1.8, 9.1], [-2.65, 3.78, 8.66], [-6.56, -1.84, 9.21], [-6.66, -3.85, 10.26], [-3.29, 1.86, 10.12], [-3.53, -0.04, 11.58], [-10.18, -0.08, 11.53], [-8.19, 2.64, 11.7], [-3.36, 5.76, 11.69], [-11.45, -3.15, 11.54], [-6.63, 0.03, 11.64], [-4.83, 3.11, 11.64], [-8.21, -2.82, 11.75], [-3.32, -1.91, 13.01], [-9.97, -1.92, 13.01], [-5.12, -1.04, 14.21], [-11.77, -1.04, 14.21], [-1.8, -0.71, 14.33], [-6.63, -3.84, 14.33], [-8.44, -0.71, 14.33], [-3.33, 1.93, 14.33], [-6.51, 2.01, 14.45], [-9.8, -3.76, 14.45], [-9.94, -5.77, 15.69], [-6.64, 0.0, 15.69], [-6.78, -2.01, 16.92], [-3.48, 3.76, 16.92], [-11.49, 0.72, 17.04], [-6.65, 3.84, 17.04], [-4.84, 0.72, 17.04], [-9.95, -1.93, 17.04], [-8.16, 1.05, 17.16], [-1.52, 1.05, 17.16], [-6.63, -3.84, 18.4], [-3.33, 1.92, 18.4], [-8.44, -2.97, 19.63], [-5.14, 2.8, 19.63], [-5.11, -2.64, 19.75], [-9.95, -5.76, 19.75], [-11.76, -2.64, 19.75], [-6.65, 0.01, 19.75], [-9.82, 0.09, 19.87], [-3.18, 0.09, 19.87], [-3.31, -1.92, 21.11], [-9.96, -1.92, 21.11], [-10.1, -3.93, 22.34], [-6.8, 1.84, 22.34], [-4.86, 4.56, 22.46], [-9.97, 1.92, 22.46], [-8.16, -1.21, 22.46], [-3.32, 1.92, 22.46], [-11.48, -0.88, 22.58], [-4.83, -0.88, 22.58], [-9.94, -5.77, 23.82], [-6.64, 0.0, 23.82], [-1.81, 0.88, 25.05], [-8.46, 0.88, 25.05], [-8.43, -4.56, 25.17], [-3.32, -1.91, 25.17], [-5.13, 1.21, 25.17], [-9.96, -1.91, 25.17], [-3.19, 3.93, 25.29], [-6.49, -1.84, 25.29], [-6.65, -3.85, 26.48], [-3.33, 1.92, 26.55], [-3.55, -0.12, 27.77], [-10.21, -0.06, 27.7], [-8.18, 2.67, 27.97], [-13.29, -0.01, 27.98], [-1.56, 2.65, 27.94], [-6.58, 0.03, 27.75], [-4.9, 2.87, 28.04], [-8.18, -2.81, 27.88], [-6.62, 3.85, 29.34], [-9.94, -1.93, 29.22], [-5.12, -1.15, 30.92], [-11.54, -1.03, 30.65], [-1.77, -0.68, 30.37], [-9.89, 1.95, 30.3], [-8.32, -0.57, 30.06], [-3.08, 2.08, 30.59], [-6.37, 1.84, 31.06], [-9.59, -3.69, 30.73], [-7.05, -0.29, 31.63], [-7.46, -0.57, 52.59], [-9.62, 2.02, 52.59], [-6.23, 4.0, 51.29], [-5.87, 0.35, 51.29], [-3.32, 1.83, 51.45], [-8.78, 2.52, 51.45], [-3.59, 0.31, 51.47], [-5.17, -1.74, 51.47], [-4.77, 2.35, 51.46], [-7.33, 1.99, 51.46], [-9.49, 2.11, 50.13], [-7.58, -0.65, 50.13], [-6.7, 3.73, 49.08], [-5.4, 0.61, 49.08], [-7.1, -0.37, 47.86], [-5.0, 4.71, 47.86], [-7.48, 3.27, 47.85], [-4.62, 1.07, 47.85], [-7.69, 1.76, 47.86], [-4.41, 2.58, 47.86], [-5.55, -1.94, 47.84], [-3.21, 0.51, 47.84], [-5.4, 0.63, 46.63], [-6.7, 3.72, 46.62], [-7.52, -0.61, 45.57], [-9.56, 2.06, 45.57], [-6.28, 3.97, 44.35], [-5.83, 0.37, 44.35], [-3.33, 1.83, 44.35], [-8.77, 2.52, 44.35], [-3.55, 0.32, 44.35], [-5.21, -1.74, 44.35], [-4.74, 2.38, 44.34], [-7.36, 1.96, 44.34], [-9.56, 2.07, 43.12], [-7.51, -0.61, 43.12], [-6.7, 3.72, 42.07], [-5.4, 0.62, 42.07], [-7.09, -0.36, 40.84], [-5.01, 4.7, 40.84], [-7.49, 3.27, 40.84], [-4.61, 1.08, 40.84], [-7.71, 1.76, 40.85], [-4.4, 2.58, 40.85], [-5.56, -1.94, 40.84], [-3.2, 0.52, 40.84], [-5.4, 0.63, 39.62], [-6.7, 3.72, 39.61], [-7.52, -0.61, 38.56], [-9.56, 2.06, 38.57], [-6.3, 3.96, 37.38], [-5.83, 0.37, 37.38], [-3.31, 1.83, 37.32], [-8.78, 2.52, 37.32], [-3.53, 0.32, 37.32], [-5.2, -1.74, 37.36], [-4.74, 2.39, 37.31], [-7.35, 1.96, 37.35], [-9.53, 2.09, 36.07], [-7.52, -0.62, 36.1], [-6.82, 3.66, 35.03], [-5.44, 0.55, 35.16], [-7.05, -0.35, 33.77], [-5.02, 4.65, 34.03], [-7.49, 3.26, 33.73], [-4.55, 1.06, 34.04], [-7.67, 1.77, 33.56], [-4.38, 2.57, 34.1], [-5.56, -1.97, 33.55], [-3.13, 0.51, 34.13], [-5.18, 0.65, 32.73], [-6.62, 3.79, 32.54], [-2.48, 2.32, 52.59], [-4.65, 4.91, 52.59], [-11.2, 1.11, 51.29], [-10.85, -2.54, 51.29], [-8.3, -1.06, 51.45], [-3.81, 5.4, 51.45], [-8.56, -2.57, 51.47], [-10.14, -4.62, 51.47], [-9.74, -0.54, 51.46], [-12.31, -0.89, 51.46], [-4.52, 5.0, 50.13], [-2.61, 2.23, 50.13], [-11.67, 0.84, 49.08], [-10.37, -2.27, 49.08], [-2.13, 2.52, 47.86], [-9.97, 1.82, 47.86], [-12.46, 0.39, 47.85], [-9.59, -1.81, 47.85], [-2.72, 4.65, 47.86], [-9.38, -0.3, 47.86], [-0.58, 0.95, 47.84], [-8.18, -2.38, 47.84], [-10.37, -2.26, 46.63], [-11.67, 0.83, 46.62], [-2.54, 2.28, 45.57], [-4.58, 4.95, 45.57], [-11.25, 1.08, 44.35], [-10.8, -2.51, 44.35], [-8.3, -1.06, 44.35], [-3.8, 5.4, 44.35], [-8.52, -2.57, 44.35], [-10.18, -4.63, 44.35], [-9.72, -0.5, 44.34], [-12.33, -0.93, 44.34], [-4.59, 4.96, 43.12], [-2.54, 2.27, 43.12], [-11.68, 0.84, 42.07], [-10.37, -2.26, 42.07], [-2.12, 2.53, 40.84], [-9.99, 1.82, 40.84], [-12.46, 0.38, 40.84], [-9.59, -1.81, 40.84], [-2.73, 4.65, 40.85], [-9.37, -0.3, 40.85], [-0.58, 0.94, 40.84], [-8.17, -2.37, 40.84], [-10.37, -2.26, 39.62], [-11.67, 0.83, 39.61], [-2.54, 2.28, 38.56], [-4.58, 4.95, 38.57], [-11.22, 1.1, 37.25], [-10.79, -2.51, 37.32], [-8.3, -1.06, 37.33], [-3.79, 5.41, 37.35], [-8.53, -2.57, 37.34], [-10.17, -4.63, 37.3], [-9.72, -0.51, 37.33], [-12.32, -0.92, 37.3], [-4.61, 4.94, 36.15], [-2.51, 2.3, 36.11], [-11.6, 0.9, 34.89], [-10.36, -2.29, 34.93], [-2.13, 2.5, 33.7], [-10.01, 1.78, 33.22], [-12.49, 0.34, 33.82], [-9.57, -1.8, 33.73], [-2.75, 4.6, 33.93], [-9.37, -0.29, 33.73], [-0.62, 0.89, 33.84], [-8.17, -2.39, 33.65], [-10.36, -2.22, 32.45], [-11.92, 0.65, 32.42]], "largest_force_eV_per_A": 0.157}, "notes_on_the_results": {"warnings": ["Ca₃GeO's bare levels, and so the dipole, are those of its partly filled plane, and may be far from a real surface's. So may the line-up, where the crystals hardly bond.", "In the slab of YPO₄, the elements' potentials have shifted from the bulk's by amounts that differ by 0.67 eV, and their mean places its edges."]}, "run_times": ["structure search with the learned potential PET-MAD and D3 (234 atoms): 820 s on 16 vCPUs (AMD EPYC).", "r²SCAN+rVV10 potentials and edges of a bulk crystal in our DFT code, 2 runs (10 to 12 atoms): 11 to 15 s each on 16 vCPUs (AMD EPYC, Intel Xeon).", "HSE06 band edges of a bulk crystal in our DFT code, 2 runs (10 to 12 atoms): 8 to 9 s each on 16 vCPUs (AMD EPYC).", "r²SCAN+rVV10 relaxation of a slab in our DFT code, 5 runs (90 to 234 atoms): 130 to 4,180 s each on 16 vCPUs (AMD EPYC, Intel Xeon).", "r²SCAN+rVV10 single point of a slab in our DFT code, 5 runs (90 to 234 atoms): 59 to 430 s each on 16 vCPUs (AMD EPYC, Intel Xeon)."]}